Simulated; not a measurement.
{"property": "wetting of a surface by a metal: the energies of its first pseudomorphic layers", "metal": "Pd", "substrate": "Al(111)", "series": ["Whole layers on Al(111), by the metal", "Whole layers of Pd, by the substrate"], "slab": "The slab was cut from the bulk crystal, and its lowest 2 atoms are held. Its cell has 8 atoms.", "method": "Plane-wave PAW DFT, with a dipole correction, a 17×17 k-mesh and 0.15 eV of Gaussian smearing, from which the energies are extrapolated to none. r²SCAN+rVV10 (cutoff 450 eV) chose the structures. PBEsol (420 eV), rev-vdW-DF2 (420 eV) and RPBE (420 eV) relaxed those again wherever they give a value, with no wider search. Each of these has its own lattice constant. In the DFT code each final energy had a search for lower electronic states with collinear spins, which doesn't try every magnetic order. There is no spin–orbit, zero-point or thermal term, and no vibrations were calculated. The free atom is in each method's lowest state, which needn't be the real atom's.", "search": "Each layer has one atom in the face's smallest cell. It was relaxed from each deep hollow of the best stack so far. The stacks of two and three were also built whole on the clean slab, with each layer in either of its two deepest places, and relaxed. Each method then relaxed the best again from a shifted start with no symmetry, while the other places may be saddles. The buried layer began as the first, with its atom and the substrate's top one swapped. The face's smallest cell allows nothing with a longer period, such as a slightly denser or looser layer, a dislocation, a ripple, or an alloy or antiferromagnetic order within a layer, any of which could lie lower. The clean face is unreconstructed too, which favours wetting where the real one reconstructs.", "definitions": "A layer's energy is the best stack's with it less the best without it, for each atom, over the unstrained bulk metal. If the first is negative, a whole layer is lower than large islands on this bare surface, so the metal wets it in equilibrium. If it's positive, this pseudomorphic layer alone doesn't wet.", "known_errors": "This method missed our own mark against measurements. In r²SCAN+rVV10 the first layer's sign gave the observed growth in 29 of 35 pairs, and wrongly said 'wets' in 1 and 'does not wet' in 5, while guessing that metals alone are wetted gets 29. Most of the latter misses are cobalt's. Real growth needn't be in equilibrium, and no nitride or carbide was among those pairs. On twelve of their own faces, metals' layers, which should be zero, were within 0.04 eV of it (about 1% of their cohesive energies). The smallest cell can hold a layer that isn't stable. ", "doubts": ["Bulk Pd is magnetic in r²SCAN+rVV10 and RPBE, which the real metal isn't."], "layers'_energies_over_the_bulk_metal_eV": {"layer 1": {"r²SCAN+rVV10": -0.71, "PBEsol": -0.77, "rev-vdW-DF2": -0.74, "RPBE": -0.85}, "layer 2": {"r²SCAN+rVV10": 0.11, "PBEsol": 0.14, "rev-vdW-DF2": 0.11, "RPBE": 0.08}, "layer 3": {"r²SCAN+rVV10": 0.1, "PBEsol": 0.11, "rev-vdW-DF2": 0.1, "RPBE": 0.07}}, "agreement_on_the_sign": {"layer 1": "all 4 methods agree", "layer 2": "all 4 methods agree", "layer 3": "all 4 methods agree"}, "first_layer's_change_of_the_surface_energy_J_per_m2": {"r²SCAN+rVV10": -1.66, "PBEsol": -1.76, "rev-vdW-DF2": -1.67, "RPBE": -1.91}, "first_layer's_binding_against_free_atoms_eV": {"r²SCAN+rVV10": 5.15, "PBEsol": 5.21, "rev-vdW-DF2": 4.76, "RPBE": 3.95}, "first_layer_buried_under_the_substrate's_top_layer_over_lying_on_it_eV": {"r²SCAN+rVV10": -0.61, "PBEsol": -0.61, "rev-vdW-DF2": -0.58, "RPBE": -0.43}, "free_atom's_unpaired_electrons": {"r²SCAN+rVV10": 0.0, "PBEsol": 0.0, "rev-vdW-DF2": 0.0, "RPBE": 0.0}, "bulk_metal_cohesive_energy_eV": {"r²SCAN+rVV10": 4.44, "PBEsol": 4.44, "rev-vdW-DF2": 4.02, "RPBE": 3.09}, "in_r²SCAN+rVV10": {"surface_cell_ang": [[2.821, 0.0], [1.41, 2.443]], "bulk_metal": "fcc, with a = 3.890 Å", "principal_strains_of_the_layers_percent": {"against its own fcc (111)": [2.5, 2.5]}, "clean_slab": {"work_function_eV": 4.18}, "with 1 layer": {"neighbours_beneath_from_the_first_layer_up": ["3 Al at 2.50 Å, and straight above Al at a depth of 6.46 Å"], "top_layer's_other_places_over_this_one_eV": {"3 Al at 2.50 Å, and straight above Al at a depth of 4.17 Å": 0.02}, "Hirshfeld_moments_from_the_first_layer_up_muB": [0.0], "top_layer's_d_band_centre_within_-10_to_8_eV_of_the_Fermi_level_eV": -2.75, "work_function_eV": 4.56, "atoms_ang": ["Al 1.410 0.814 2.000", "Al 2.821 1.629 4.303", "Al 0.000 -0.002 6.601", "Al 1.410 0.810 8.906", "Al 2.821 1.622 11.202", "Al 0.000 -0.009 13.504", "Al 1.410 0.803 15.798", "Al 2.821 1.615 18.071", "Pd 4.232 2.428 19.964"]}, "with 2 layers": {"neighbours_beneath_from_the_first_layer_up": ["3 Al at 2.50 Å, and straight above Al at a depth of 6.48 Å", "1 Pd at 2.80 Å and 2 Pd at 2.81 Å, and straight above Al at a depth of 6.46 Å"], "top_layer's_other_places_over_this_one_eV": {"3 Pd at 2.81 Å, and straight above Al at a depth of 4.18 Å": 0.02}, "Hirshfeld_moments_from_the_first_layer_up_muB": [0.0, 0.0], "top_layer's_d_band_centre_within_-10_to_8_eV_of_the_Fermi_level_eV": -1.63, "work_function_eV": 5.37, "atoms_ang": ["Al 1.410 0.814 2.000", "Al 2.821 1.629 4.303", "Al 0.000 0.002 6.604", "Al 1.410 0.818 8.915", "Al 2.821 1.634 11.222", "Al 0.000 0.007 13.533", "Al 1.410 0.824 15.830", "Al 2.821 1.640 18.114", "Pd 4.232 2.456 20.010", "Pd 5.642 3.273 22.294"]}, "with 3 layers": {"neighbours_beneath_from_the_first_layer_up": ["3 Al at 2.51 Å, and straight above Al at a depth of 6.49 Å", "3 Pd at 2.80 Å, and straight above Al at a depth of 6.47 Å", "3 Pd at 2.75 Å, and straight above Al at a depth of 6.41 Å"], "top_layer's_other_places_over_this_one_eV": {"3 Pd at 2.76 Å, and straight above Pd at a depth of 4.51 Å": 0.02}, "Hirshfeld_moments_from_the_first_layer_up_muB": [0.01, 0.26, 0.37], "top_layer's_d_band_centre_within_-10_to_8_eV_of_the_Fermi_level_eV": -1.72, "work_function_eV": 5.24, "atoms_ang": ["Al 1.410 0.814 2.000", "Al 2.821 1.629 4.303", "Al 0.000 0.002 6.602", "Al 1.410 0.818 8.909", "Al 2.821 1.634 11.212", "Al 0.000 0.007 13.522", "Al 1.410 0.823 15.817", "Al 2.821 1.639 18.099", "Pd 4.232 2.454 20.008", "Pd 5.642 3.270 22.290", "Pd 7.052 4.085 24.509"]}, "with the buried layer": {"top_atoms_ang": ["Al 0.000 -0.002 13.491", "Al 1.410 0.812 15.758", "Pd 2.821 1.625 17.781", "Al 4.232 2.440 19.851"]}}, "run_times": ["r²SCAN+rVV10 relaxation of a bulk metal in the DFT code, 2 runs (1 atoms): 7 to 9 s each on 8 vCPUs (AMD EPYC).", "r²SCAN+rVV10 relaxation of a clean slab (8 atoms): 24 s on 16 vCPUs (AMD EPYC).", "r²SCAN+rVV10 relaxation of whole layers, with the search for lower states, in the DFT code, 20 runs (9 to 11 atoms): 77 to 1,677 s each on 8 vCPUs (AMD EPYC, Intel Xeon).", "r²SCAN+rVV10 relaxation of whole layers from a shifted start, with no symmetry, in the DFT code, 8 runs (9 to 11 atoms): 47 to 545 s each on 8 vCPUs (AMD EPYC, AMD EPYC 9755, Intel Xeon).", "PBEsol relaxation of a bulk metal in the DFT code, 2 runs (1 atoms): 5 to 7 s each on 8 vCPUs (AMD EPYC).", "PBEsol relaxation of a clean slab (8 atoms): 3 s on 16 vCPUs (AMD EPYC).", "PBEsol relaxation of whole layers, with the search for lower states, in the DFT code, 4 runs (9 to 11 atoms): 55 to 230 s each on 8 vCPUs (AMD EPYC, Intel Xeon).", "PBEsol relaxation of whole layers from a shifted start, with no symmetry, in the DFT code, 4 runs (9 to 11 atoms): 37 to 115 s each on 8 vCPUs (AMD EPYC).", "rev-vdW-DF2 relaxation of a bulk metal in the DFT code, 2 runs (1 atoms): 6 to 9 s each on 8 vCPUs (AMD EPYC).", "rev-vdW-DF2 relaxation of a clean slab (8 atoms): 5 s on 16 vCPUs (AMD EPYC).", "rev-vdW-DF2 relaxation of whole layers, with the search for lower states, in the DFT code, 4 runs (9 to 11 atoms): 61 to 220 s each on 8 vCPUs (AMD EPYC).", "rev-vdW-DF2 relaxation of whole layers from a shifted start, with no symmetry, in the DFT code, 4 runs (9 to 11 atoms): 30 to 130 s each on 8 vCPUs (AMD EPYC).", "RPBE relaxation of a bulk metal in the DFT code, 2 runs (1 atoms): 6 to 12 s each on 8 vCPUs (AMD EPYC).", "RPBE relaxation of a clean slab (8 atoms): 4 s on 16 vCPUs (AMD EPYC).", "RPBE relaxation of whole layers, with the search for lower states, in the DFT code, 4 runs (9 to 11 atoms): 40 to 172 s each on 8 vCPUs (AMD EPYC).", "RPBE relaxation of whole layers from a shifted start, with no symmetry, in the DFT code, 4 runs (9 to 11 atoms): 32 to 88 s each on 8 vCPUs (AMD EPYC).", "r²SCAN+rVV10 single point of a clean slab, with the search for lower states, in the DFT code (8 atoms): 26 s on 16 vCPUs (AMD EPYC).", "r²SCAN+rVV10 states of a free atom in the DFT code (1 atoms): 108 s on 8 vCPUs (AMD EPYC).", "PBEsol single point of a clean slab, with the search for lower states, in the DFT code (8 atoms): 18 s on 16 vCPUs (AMD EPYC).", "PBEsol states of a free atom in the DFT code (1 atoms): 14 s on 8 vCPUs (AMD EPYC).", "rev-vdW-DF2 single point of a clean slab, with the search for lower states, in the DFT code (8 atoms): 20 s on 16 vCPUs (AMD EPYC).", "rev-vdW-DF2 states of a free atom in the DFT code (1 atoms): 28 s on 8 vCPUs (AMD EPYC).", "RPBE single point of a clean slab, with the search for lower states, in the DFT code (8 atoms): 19 s on 16 vCPUs (AMD EPYC).", "RPBE states of a free atom in the DFT code (1 atoms): 18 s on 8 vCPUs (AMD EPYC)."]}